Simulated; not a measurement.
{"reaction": "Mo((CH3)3CN)2(N(CH3)2)2 + (CH3)2NNH2 → Mo(CH3N(CH3)NH)((CH3)3CN)2(N(CH3)2) + HN(CH3)2", "what": "Protolysis in the gas: the CH3N(CH3)NH of (CH3)2NNH2 takes the place of N(CH3)2 on Mo, and that leaves with its H.", "abbreviations": {"(CH3)3CN": "tert-butylimido, bound by N"}, "about": "One reaction of two uncharged molecules in the gas. The first is a precursor for atomic layer or chemical vapour deposition, a fragment of one or the product of its earlier exchanges, and the other a co-reactant, etchant, by-product or radical that it may meet. Such reactions run where doses overlap, and are only analogues of those on a surface. The reaction was listed by rule, so the same pair may react faster in another way, and its molecules may never have been made. Each is taken as a monomer, though some, such as BH3 and many of Al's, dimerise. Formulas show which atoms are joined, and no multiple bonds.", "method": {"program": "PySCF 2.15.1, in Gaussian basis sets with density fitting. Elements beyond Kr have scalar-relativistic core potentials, and lighter ones no relativity.", "search": "The learned potential OrbMol-v2 searched each molecule's shapes, conformers and spins. It sought the path from random guesses with the bonds half made, and by drawing the free molecules together, and followed each saddle down on both sides. Isomers of one complex are taken to interconvert freely.", "structures": "The lowest few forms of each molecule and the lowest path's saddles were relaxed in ωB97X-D3(BJ), in def2-TZVP with def2-SVP on C and H. So were that path's intermediates, and the reactants' complex and the deepest one where the potential binds them by over 34 kJ/mol, in one whole spin. That functional also gave the harmonic vibrations (by finite differences), the dipoles, the Mayer bond orders and the Hirshfeld charges, whose free atoms are spherical, spin-restricted Hartree–Fock ones.", "energies": "Single points on those structures in def2-TZVPD, with no counterpoise correction. ωB97M-V is the main method, and each molecule has the spin that is lowest in it. Open shells are unrestricted, and so is a singlet saddle, pair's complex or molecule with a partly filled d shell, where ωB97X-D3(BJ) finds that lower. Those states were tested for stability only in that functional, from which the others start. The d⁰ molecules of Cr, Ru and Os were tested too, unless a doubt says otherwise, but are taken as open shells only where all four functionals prefer that by 8 kJ/mol or more, since exact exchange favours it. Other singlet molecules are restricted and untested. r²SCAN has no exact exchange, and usually puts barriers too low. Spin–orbit coupling is left out, but for the levels of free O, OH and halogen atoms, which are from separate first-order PBE0 runs in our DFT code.", "thermal_terms": "Ideal gases at 1 bar, of rigid rotors with unscaled harmonic vibrations, each in one conformer. The entropy of modes under about 100 cm⁻¹ is damped by Grimme's formula. All the methods share these terms.", "rates": "Transition-state theory from the free reactants over each saddle, with Eckart's tunnelling. That is in series with their meeting, as hard spheres 5 Å across, and with the products' parting, by detailed balance with such a meeting (or for a single product, with its falling apart at kT/h). They're forward rates, in the limit of high pressure, with any complex in a steady state. An error of 10 kJ/mol changes one eightfold at 300 °C. The shared entropies' error can be tenfold too, and isn't in the spread."}, "known_errors": ["Against measurements on small molecules, ωB97M-V missed three of our five marks. Its reaction enthalpies are off by 7 kJ/mol on average (8%) in 27 cases with no transition metal, which passed, and by 20 (24%) in 14 with one, which missed. Its 16 rates of abstraction are off threefold on average, which passed. Its 12 other rates are off twentyfold, and their changes between like cases by 106%, which missed. The worst are its only two of transition metals: Ti(NMe2)4 with NH3 is ten million times too slow, for no known reason, and Fe(CO)4 with H2, which changes spin, 20,000 times too fast. Its 20 activation energies are off by 7 kJ/mol (42%), which missed. In that order CCSD(T), which lacks that Ti case, is off by 6%, 16%, elevenfold, eightfold and 21%. Four more cases have no calculated rate. Nearly all the rates are of silanes and germanes, and none is of Mo, W, Ru, Rh or Ir, nor of an exchange between centres, a silylation, an addition to an oxo or a transfer of O.", "In 47 random cases with a rate, most of them small, a separate search from other random starts gave one over ten times higher in 1 (2%), by 300,000 times, and over ten times lower in 2.", "DFT refines only the potential's lowest saddle for a stage, unless that fails. "], "molecules": {"Mo((CH3)3CN)2(N(CH3)2)2": {"spin": "singlet", "reacting_bonds": ["Mo–N 1.96 Å, order 0.81"], "charges_e": ["Mo +0.76"], "dipole_D": 0.44, "symmetry_number": 2}, "(CH3)2NNH2": {"spin": "singlet", "reacting_bonds": ["H–N 1.01 Å, order 0.99"], "dipole_D": 1.7, "symmetry_number": 1}, "Mo(CH3N(CH3)NH)((CH3)3CN)2(N(CH3)2)": {"spin": "singlet", "reacting_bonds": ["Mo–N 2.00 Å, order 0.83; summed over that group's 2 donor atoms, 1.06"], "charges_e": ["Mo +0.74"], "dipole_D": 1.31, "symmetry_number": 1}, "HN(CH3)2": {"spin": "singlet", "reacting_bonds": ["H–N 1.01 Å, order 0.98"], "dipole_D": 1.07, "symmetry_number": 1}}, "reaction_enthalpy_at_298_K_kJ_mol": {"ωB97M-V": -11.7, "PW6B95-D3(BJ)": -11.7, "PBE0-D3(BJ)": -7.3, "r²SCAN-D4": -9.1, "range": "4.4 kJ/mol, 44% of their mean size", "signs": "agree"}, "of_which_zero_point_kJ_mol": 1.6, "reaction_entropy_at_298_K_J_mol_K": -29.8, "ωB97M-V_reaction_free_energy_at_1_bar_kJ_mol": {"100 °C": -1.0, "200 °C": 1.2, "300 °C": 3.3, "400 °C": 5.4}, "paths": [{"whole_spin": "singlet", "tries": 224, "path": "The lowest found. A lower one may exist.", "stages": [{"saddle_between": "the reactants' complex and the products' complex, by descents on the potential, whose saddle is like this one", "imaginary_mode_cm-1": "1272i", "enthalpy_over_the_free_reactants_at_298_K_kJ_mol": {"ωB97M-V": 36.6, "PW6B95-D3(BJ)": 41.5, "PBE0-D3(BJ)": 32.3, "r²SCAN-D4": 30.7, "range": "10.8 kJ/mol, 31% of their mean size", "signs": "agree"}, "of_which_zero_point_kJ_mol": -3.1, "entropy_at_298_K_J_mol_K": -222.2, "parting": ["Mo–N 2.21 Å, order 0.56", "H–N 1.26 Å, order 0.51"], "forming": ["Mo–N 2.28 Å, order 0.51; summed over that group's 2 donor atoms, 0.55", "H–N 1.30 Å, order 0.43"], "charge_on_the_first_reactants_atoms_e": 0.04, "structure_Å": "Mo 0.00 0.00 0.00; C -2.45 0.78 2.67; H -2.64 -0.29 2.81; H -2.85 1.08 1.69; H -2.98 1.34 3.46; C -0.94 1.07 2.73; C -0.68 2.57 2.54; H -1.11 2.91 1.58; H 0.40 2.77 2.53; H -1.14 3.15 3.35; C -0.35 0.58 4.06; H 0.73 0.77 4.09; H -0.82 1.11 4.91; H -0.52 -0.50 4.18; N -0.32 0.32 1.66; C -2.29 2.87 -1.38; H -2.61 3.77 -1.92; H -2.93 2.03 -1.69; H -2.44 3.03 -0.30; C -0.82 2.56 -1.67; C -0.61 2.33 -3.18; H -0.87 3.24 -3.75; H -1.24 1.50 -3.54; H 0.44 2.07 -3.39; C 0.08 3.71 -1.19; H 1.13 3.50 -1.40; H -0.20 4.65 -1.70; H -0.03 3.85 -0.10; N -0.46 1.35 -0.96; C 2.68 0.75 -1.41; H 2.27 0.03 -2.13; H 2.41 1.77 -1.75; H 3.78 0.67 -1.43; N 2.16 0.47 -0.08; C 2.68 1.40 0.91; H 3.79 1.43 0.88; H 2.37 1.08 1.92; H 2.31 2.43 0.75; C -2.45 -1.03 -1.55; H -2.64 -1.96 -2.12; H -3.43 -0.69 -1.13; H -2.10 -0.27 -2.26; N -1.47 -1.24 -0.51; C -1.88 -2.29 0.40; H -1.12 -2.46 1.17; H -2.83 -2.04 0.91; H -2.03 -3.25 -0.13; C 0.71 -3.43 -1.54; H 0.67 -4.26 -0.79; H 0.98 -3.86 -2.51; H -0.28 -2.97 -1.60; N 1.68 -2.42 -1.17; C 3.03 -2.96 -1.15; H 3.15 -3.76 -0.39; H 3.28 -3.38 -2.13; H 3.75 -2.15 -0.92; N 1.37 -1.82 0.08; H 1.32 -2.52 0.82; H 2.12 -0.81 0.18"}], "lowest_complexes_found": [{"what": "the products' complex", "enthalpy_over_the_free_reactants_at_298_K_kJ_mol": {"ωB97M-V": -39.0, "PW6B95-D3(BJ)": -32.3, "PBE0-D3(BJ)": -34.0, "r²SCAN-D4": -34.7, "range": "6.7 kJ/mol, 19% of their mean size", "signs": "agree"}, "entropy_at_298_K_J_mol_K": -226.2, "parting": ["Mo–N 2.38 Å, order 0.38", "H–N 2.36 Å, order 0.00"], "forming": ["Mo–N 2.05 Å, order 0.87", "H–N 1.02 Å, order 0.91"], "charge_on_the_first_reactants_atoms_e": 0.09}, {"what": "the reactants' complex", "enthalpy_over_the_free_reactants_at_298_K_kJ_mol": {"ωB97M-V": -27.9, "PW6B95-D3(BJ)": -24.8, "PBE0-D3(BJ)": -27.1, "r²SCAN-D4": -25.8, "range": "3.1 kJ/mol, 12% of their mean size", "signs": "agree"}, "entropy_at_298_K_J_mol_K": -188.2, "parting": ["Mo–N 1.97 Å, order 0.72", "H–N 1.02 Å, order 0.97"], "forming": ["Mo–N 3.97 Å, order 0.02", "H–N 2.29 Å, order 0.00"], "charge_on_the_first_reactants_atoms_e": -0.01}]}], "rates": {"°C": [100, 200, 300, 400], "log10_rate_constant_cm3_per_molecule_and_s": {"ωB97M-V": [-22.6, -21.5, -20.7, -20.1], "PW6B95-D3(BJ)": [-23.3, -22.1, -21.2, -20.5], "PBE0-D3(BJ)": [-22.0, -21.0, -20.3, -19.8], "r²SCAN-D4": [-21.8, -20.9, -20.2, -19.6], "range": [1.5, 1.2, 1.0, 0.9]}, "ωB97M-V_log10_chance_per_collision": [-13.1, -12.1, -11.3, -10.7], "ωB97M-V_limited_at_300_°C_by": "a saddle", "ωB97M-V_tunnelling_factor_at_the_highest_saddle": [3.1, 2.0, 1.6, 1.4]}, "run_times": ["search over shapes, conformers and spins, with the learned potential OrbMol-v2, 2 runs (47 to 49 atoms): 215 to 395 s each on 16 vCPUs (AMD EPYC, Intel Xeon).", "ωB97X-D3(BJ) relaxations and vibrations, and single points in four functionals, in PySCF, 2 runs (47 to 49 atoms): 9,578 to 34,019 s each on 32 vCPUs (AMD EPYC, Intel Xeon).", "search over shapes, conformers and spins, with the learned potential OrbMol-v2, 2 runs (10 to 12 atoms): 20 to 25 s each on 4 vCPUs (AMD EPYC, Intel Xeon).", "ωB97X-D3(BJ) relaxations and vibrations, and single points in four functionals, in PySCF, 2 runs (10 to 12 atoms): 95 to 291 s each on 4 vCPUs (AMD EPYC).", "search for a reaction's path, with the learned potential OrbMol-v2 (59 atoms): 7,580 s on 16 vCPUs (AMD EPYC).", "ωB97X-D3(BJ) saddle search and vibrations, and single points in four functionals, in PySCF (59 atoms): 51,321 s on 32 vCPUs (AMD EPYC).", "ωB97X-D3(BJ) relaxation of a complex, its vibrations, and single points in four functionals, in PySCF (59 atoms): 38,645 s on 32 vCPUs (AMD EPYC).", "a complex's relaxation in PySCF, with no result as it passed its time limit: 60,004 s on 32 vCPUs (AMD EPYC).", "ωB97X-D3(BJ) relaxation of a complex, its vibrations, and single points in four functionals, in PySCF (59 atoms): 19,586 s on 60 vCPUs (Intel Xeon).", "search for a reaction's path, with the learned potential OrbMol-v2 (59 atoms): 2,873 s on 32 vCPUs (Intel Xeon)."]}